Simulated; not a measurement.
{"formula": "Y2ZnO4", "space_group": "C2/m", "property": "Raman spectrum", "method": {"name": "harmonic modes at Γ, from force constants, Born charges and Raman tensors by perturbation theory in r²SCAN, with Placzek's formula for a powder's areas at 532 nm and 300 K, off resonance", "program": "The DFT code, with our own scripts for the modes, their symmetries and their areas", "known_error": "In our tests on 40 insulators, half of 110 measured Raman lines were met within 1.4%, and nine in ten within 7%; the line of largest area was the one that is measured strongest in 8 of 10 crystals (whose spectra we took from memory), and no efficiency was set against a measured one."}, "notes": ["Strongest means of largest area. Widths aren't calculated, and a narrow line may stand taller.", "Only a few kinds of bond are examined in naming a mode's motion, so it may also stretch others.", "The remaining notes are on the crystal's structure and ground state.", "The gap in r²SCAN is typically 20 to 30% too narrow, by our tests."], "structure": {"cell": {"a": 13.357, "b": 3.541, "c": 9.724, "beta": 121.08}, "sites": [["Y", "4i", 0.1132, 0, 0.4517], ["Y", "4i", 0.3433, 0, 0.1874], ["Zn", "4i", 0.349, 0, 0.7898], ["O", "4i", 0.0809, 0, 0.6544], ["O", "4i", 0.2548, 0, 0.3677], ["O", "4i", 0.298, 0, 0.9326], ["O", "4i", 0.4546, 0, 0.7211]], "relaxed_in": "r²SCAN", "starting_structure": "a guess, made by putting other elements into another crystal's structure, and relaxing or resizing it with learned potentials"}, "values": {"lines_allowed_by_symmetry": 21, "strongest_line_cm-1": 89, "strongest_line_percent_of_area": 17, "strongest_line_efficiency_1e-9_per_cm_per_sr": 60, "total_efficiency_1e-9_per_cm_per_sr": 350, "lines": [{"frequency_cm-1": 54, "symmetry": "Bg", "area_percent_of_strongest": 33, "kinetic_energy_and_motion": "Zn 85%"}, {"frequency_cm-1": 89, "symmetry": "Ag", "area_percent_of_strongest": 100, "kinetic_energy_and_motion": "Zn 78%, Y 20%"}, {"frequency_cm-1": 112, "symmetry": "Bg", "area_percent_of_strongest": 2, "kinetic_energy_and_motion": "Y 69%, O 18%"}, {"frequency_cm-1": 116, "symmetry": "Ag", "area_percent_of_strongest": 34, "kinetic_energy_and_motion": "Y 78%"}, {"frequency_cm-1": 145, "symmetry": "Bg", "area_percent_of_strongest": 18, "kinetic_energy_and_motion": "Y 93%"}, {"frequency_cm-1": 163, "symmetry": "Ag", "area_percent_of_strongest": 11, "kinetic_energy_and_motion": "Y 56%, Zn 28%, O 16%"}, {"frequency_cm-1": 215, "symmetry": "Ag", "area_percent_of_strongest": 31, "kinetic_energy_and_motion": "Y 62%, O 20%, Zn 18%"}, {"frequency_cm-1": 248, "symmetry": "Ag", "area_percent_of_strongest": 10, "kinetic_energy_and_motion": "Y 59%, Zn 21%, O 20%"}, {"frequency_cm-1": 263, "symmetry": "Bg", "area_percent_of_strongest": 42, "kinetic_energy_and_motion": "O 91%"}, {"frequency_cm-1": 271, "symmetry": "Ag", "area_percent_of_strongest": 28, "kinetic_energy_and_motion": "O 74%, Y 18%"}, {"frequency_cm-1": 285, "symmetry": "Ag", "area_percent_of_strongest": 2, "kinetic_energy_and_motion": "Y 76%, O 22%"}, {"frequency_cm-1": 303, "symmetry": "Bg", "area_percent_of_strongest": 3, "kinetic_energy_and_motion": "O 97%"}, {"frequency_cm-1": 327, "symmetry": "Ag", "area_percent_of_strongest": 16, "kinetic_energy_and_motion": "O 93%"}, {"frequency_cm-1": 356, "symmetry": "Ag", "area_percent_of_strongest": 27, "kinetic_energy_and_motion": "O 76%"}, {"frequency_cm-1": 367, "symmetry": "Bg", "area_percent_of_strongest": 13, "kinetic_energy_and_motion": "O 91%"}, {"frequency_cm-1": 432, "symmetry": "Ag", "area_percent_of_strongest": 24, "kinetic_energy_and_motion": "O 94%"}, {"frequency_cm-1": 435, "symmetry": "Bg", "area_percent_of_strongest": 53, "kinetic_energy_and_motion": "O 95%"}, {"frequency_cm-1": 462, "symmetry": "Ag", "area_percent_of_strongest": 19, "kinetic_energy_and_motion": "O 97%"}, {"frequency_cm-1": 604, "symmetry": "Ag", "area_percent_of_strongest": 15, "kinetic_energy_and_motion": "O 95%"}, {"frequency_cm-1": 640, "symmetry": "Ag", "area_percent_of_strongest": 58, "kinetic_energy_and_motion": "O 93%; stretches Zn–O"}, {"frequency_cm-1": 699, "symmetry": "Ag", "area_percent_of_strongest": 41, "kinetic_energy_and_motion": "O 87%; stretches Zn–O"}], "optical_modes_by_where_symmetry_allows_them": {"Raman": "14Ag + 7Bg", "infrared": "6Au + 12Bu"}, "mean_electronic_permittivity": 3.78}, "ground_state": {"method": "r²SCAN", "program": "dft", "energy_above_hull_meV_per_atom": 63, "magnetic_order": "none"}, "notes_on_the_results": {"notes": ["In the vibration at 89 cm⁻¹, with the largest move of an atom taken as 0.1 Å, the first-order changes of length include +0.01 to +0.02 Å for Zn–O (1.83 to 1.85 Å long) and −0.02 to +0.04 Å for Y–O (2.22 to 2.57 Å long, and changing most at 2.57).", "For the three strongest lines, the sites with at least 15% of the kinetic energy are: Zn (78%) and Y2 (16%) in the Ag line at 89 cm⁻¹; O4 (80%) in the Ag line at 640 cm⁻¹; O1 (70%) and O4 (23%) in the Bg line at 435 cm⁻¹. An element's sites are numbered in the structure's order.", "A separate calculation of its harmonic spectrum, by frozen waves, found no imaginary mode at its own wavevectors."]}, "run_times": {"this_property": ["r²SCAN DFPT Γ-point phonons, permittivity and Born charges with their ground state (14 atoms, 54 k-points, further k-points of its own for the field's response): 34 s on 16 vCPUs (AMD EPYC).", "r²SCAN DFPT Raman tensors and χ⁽²⁾ with their ground state (14 atoms, 50 k-points, 147-point k-mesh for the density and further k-points of its own for the field's response): 66 s on 16 vCPUs (Intel Xeon).", "Together these used 27 vCPU-minutes."]}}